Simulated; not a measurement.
{"title": "Ordered monolayers of R–PO(OH)₂ (R = phenyl) on bare W(110)", "method": "Plane-wave PAW DFT in VASP 6.6.1, at 0 K with no vibrations. rev-vdW-DF2 relaxed the structures, and r²SCAN+rVV10, optB88-vdW and BEEF-vdW are single points on those. The three vdW-DFs use VASP's recommended PAW datasets at 500 eV, and r²SCAN+rVV10 harder ones at 600 eV. The single points have real-space projectors, a dipole correction and on a metal a finer mesh of k-points than the relaxations. Smearing is Gaussian, of 0.15 eV on a metal and otherwise 0.03, and energies are extrapolated to none. At each density, rigid molecules with extended chains were packed from random starts, the learned potential PET-MAD-S with D3 relaxed and varied the best of those, and DFT relaxed the lowest few. The free molecule is the lowest of up to four conformers, with its chain extended. Further searches started with a ring lying flat on the face, and at each density also with an upright molecule beside it. That one had to stay bound to the face.", "known_errors": "This kind of calculation missed our marks against measured monolayers, each of which was compared at its measured density, or else at the one with the lowest energy per molecule. For 33 layers the change of work function was off by 0.5 to 0.6 eV (69 to 87%, by the functional), mostly too negative, which is about as poor as guessing one value. Only 8 of those were measured from a clean face, and there rev-vdW-DF2 was off by 0.4 eV (56%). The tilts of 22 were off by 23° (109%), mostly too large. The thicknesses of 13 were off by 18%, and the densities of 18 by 19%, both mostly too small. The energies are unchecked. A second, harder search of 55 random layers found a packing over 0.1 eV lower for 3 of them, by up to 0.3 eV (16%). It moved their changes of work function, which depend strongly on the packing, by about 0.14 eV (12%) on average, and by up to 1.6 eV. Finer k-points moved 16 layers' energies by at most 0.02 eV (0.3% on average). The layer is a perfect crystal with at most three molecules in its cell, on a flat face. So small a cell can space the heads unevenly, which overstates a layer's crowding. A real layer has disordered chains, domains and pinholes, and may rebuild the face, as thiolates do on Cu, Ag and Au by binding adatoms. The search started from the stated form of the head, with acidic protons free to move, so another form may be lower. No barrier to forming the layer, or to its falling apart, was calculated. The energies leave out the entropy that a gas loses on binding, and any solvent, so they don't by themselves say which density forms. ", "face": {"name": "bare W(110)", "made": "The slab was cut from the bulk crystal, with 4 atomic layers. The lowest 2 are held at the bulk's places. It keeps the lattice constants of r²SCAN+rVV10, and was relaxed again in each layer's own cell."}, "molecule": {"formula": "C₆H₇O₃P", "smiles": "OP(=O)(O)c1ccccc1", "R": "phenyl"}, "equation": "R–PO(OH)₂ → RPO₃* + H₂", "notation": "* marks what is on the face, and a negative energy is downhill from the clean face and the gas. A tilt is from the face's normal, and the thickness runs from the clean face's highest atom to each molecule's highest, both other than H, and is averaged over the cell's molecules. The change of work function is that of the vacuum level over the face, against that under the slab.", "layers": [{"molecules_per_nm²": 4.72, "area_per_molecule_Å²": 21.2, "molecules_in_the_cell": 2, "k_points": "5×8", "energy_of_the_equation_per_molecule_eV": {"rev-vdW-DF2": -3.75, "r²SCAN+rVV10": -3.97, "optB88-vdW": -4.01, "BEEF-vdW": -3.19}, "energy_per_area_in_rev-vdW-DF2_eV_per_nm²": -17.7, "change_of_work_function_eV": {"rev-vdW-DF2": -1.8, "r²SCAN+rVV10": -1.85, "optB88-vdW": -1.73, "BEEF-vdW": -1.68}, "work_function_of_the_clean_slab_eV": {"rev-vdW-DF2": 5.07, "r²SCAN+rVV10": 5.01, "optB88-vdW": 5.06, "BEEF-vdW": 5.06}, "tilt_of_each_tail_degrees": [5, 5], "thickness_Å": 7.2, "each_molecule's_bonds_to_the_face_Å": ["O–W 2.03, O–W 2.06, O–W 2.07", "O–W 2.03, O–W 2.06, O–W 2.07"], "packings_relaxed_with_the_potential": 78, "DFT's_other_packings_above_it_eV_per_molecule": [0.02, 0.05]}, {"molecules_per_nm²": 4.04, "area_per_molecule_Å²": 24.7, "molecules_in_the_cell": 2, "k_points": "5×8", "energy_of_the_equation_per_molecule_eV": {"rev-vdW-DF2": -3.76, "r²SCAN+rVV10": -3.96, "optB88-vdW": -4.0, "BEEF-vdW": -3.34}, "energy_per_area_in_rev-vdW-DF2_eV_per_nm²": -15.2, "change_of_work_function_eV": {"rev-vdW-DF2": -1.82, "r²SCAN+rVV10": -1.89, "optB88-vdW": -1.76, "BEEF-vdW": -1.69}, "work_function_of_the_clean_slab_eV": {"rev-vdW-DF2": 5.07, "r²SCAN+rVV10": 5.02, "optB88-vdW": 5.07, "BEEF-vdW": 5.07}, "tilt_of_each_tail_degrees": [8, 3], "thickness_Å": 7.2, "each_molecule's_bonds_to_the_face_Å": ["O–W 2.05, O–W 2.07, O–W 2.08", "O–W 2.05, O–W 2.06, O–W 2.07"], "packings_relaxed_with_the_potential": 78, "DFT's_other_packings_above_it_eV_per_molecule": [0.16, 0.17]}, {"molecules_per_nm²": 3.54, "area_per_molecule_Å²": 28.3, "molecules_in_the_cell": 1, "k_points": "8×8", "energy_of_the_equation_per_molecule_eV": {"rev-vdW-DF2": -3.62, "r²SCAN+rVV10": -3.82, "optB88-vdW": -3.85, "BEEF-vdW": -3.24}, "energy_per_area_in_rev-vdW-DF2_eV_per_nm²": -12.8, "change_of_work_function_eV": {"rev-vdW-DF2": -1.83, "r²SCAN+rVV10": -1.91, "optB88-vdW": -1.77, "BEEF-vdW": -1.69}, "work_function_of_the_clean_slab_eV": {"rev-vdW-DF2": 5.11, "r²SCAN+rVV10": 5.02, "optB88-vdW": 5.06, "BEEF-vdW": 5.06}, "tilt_of_each_tail_degrees": [1], "thickness_Å": 7.2, "each_molecule's_bonds_to_the_face_Å": ["O–W 2.06, O–W 2.07, O–W 2.07"], "packings_relaxed_with_the_potential": 77, "DFT's_other_packings_above_it_eV_per_molecule": [0.05]}], "between_the_densities": {"molecules_per_nm²_with_the_lowest_energy_per_molecule": {"rev-vdW-DF2": 4.04, "r²SCAN+rVV10": 4.72, "optB88-vdW": 4.72, "BEEF-vdW": 4.04}, "one_density_is_within_0.05_eV_of_the_lowest_in_every_method": true, "energy_of_each_added_molecule_eV": {"from 3.54 to 4.04 per nm²": {"rev-vdW-DF2": -4.7, "r²SCAN+rVV10": -4.9, "optB88-vdW": -5.0, "BEEF-vdW": -4.0}, "from 4.04 to 4.72 per nm²": {"rev-vdW-DF2": -3.7, "r²SCAN+rVV10": -4.0, "optB88-vdW": -4.1, "BEEF-vdW": -2.3}}, "note": "An added molecule's energy is a small difference between two layers, which magnifies their errors several times."}, "structure_of_one_layer": {"molecules_per_nm²": 4.72, "cell_Å": [[0.0, 7.744, 0.0], [-5.476, 0.0, 0.0], [0.0, 0.0, 36.0]], "atoms_Å": ["W -1.83 1.29 1.00 held", "W -0.91 2.58 3.24 held", "W -0.01 3.87 5.47", "W -4.50 5.14 7.69", "W -2.74 3.87 1.00 held", "W -1.83 5.16 3.24 held", "W -0.91 6.45 5.49", "W -0.00 -0.03 7.73", "W -3.65 6.45 1.00 held", "W -2.74 0.00 3.24 held", "W -1.83 1.29 5.49", "W -0.93 2.55 7.73", "W -4.56 1.29 1.00 held", "W -3.65 2.58 3.24 held", "W -2.73 3.87 5.47", "W -1.81 5.20 7.74", "W 0.00 3.87 1.00 held", "W -4.56 5.16 3.24 held", "W -3.64 6.45 5.47", "W -2.74 0.03 7.72", "W -0.91 6.45 1.00 held", "W 0.00 0.00 3.24 held", "W -4.57 1.29 5.47", "W -3.71 2.60 7.70", "O -5.53 7.47 9.78", "P -5.72 5.99 10.25", "O -4.53 5.16 9.72", "O -7.07 5.36 9.78", "C -5.64 5.90 12.04", "C -4.53 5.27 12.63", "C -4.45 5.20 14.02", "C -5.46 5.75 14.82", "C -6.57 6.36 14.22", "C -6.66 6.43 12.83", "H -3.75 4.85 12.00", "H -3.59 4.70 14.48", "H -5.39 5.69 15.91", "H -7.36 6.78 14.84", "H -7.53 6.89 12.36", "O -3.67 2.58 9.73", "P -2.48 1.74 10.25", "O -1.14 2.39 9.77", "O -2.69 0.27 9.78", "C -2.53 1.80 12.03", "C -1.52 2.44 12.77", "C -1.63 2.50 14.16", "C -2.73 1.93 14.81", "C -3.74 1.31 14.07", "C -3.65 1.25 12.68", "H -0.67 2.87 12.25", "H -0.84 2.99 14.74", "H -2.80 1.98 15.90", "H -4.60 0.86 14.57", "H -4.44 0.77 12.09"]}, "run_times": ["rev-vdW-DF2 relaxation of a molecule in VASP, with the learned potential PET-MAD-S choosing the steps, 2 runs (17 atoms): 363 to 450 s each on 32 vCPUs (AMD EPYC, Intel Xeon).", "single points of a molecule in VASP, in rev-vdW-DF2, optB88-vdW, BEEF-vdW (17 atoms): 207 s on 32 vCPUs (Intel Xeon).", "single points of a molecule in VASP, in r²SCAN+rVV10 (17 atoms): 248 s on 32 vCPUs (AMD EPYC).", "rev-vdW-DF2 relaxation of a molecule in VASP, with the learned potential PET-MAD-S choosing the steps (2 atoms): 160 s on 8 vCPUs (AMD EPYC).", "single points of a molecule in VASP, in rev-vdW-DF2, optB88-vdW, BEEF-vdW (2 atoms): 206 s on 8 vCPUs (AMD EPYC).", "single points of a molecule in VASP, in r²SCAN+rVV10 (2 atoms): 183 s on 8 vCPUs (AMD EPYC).", "search over packings with the learned potential PET-MAD-S and D3, 5 runs (54 to 62 atoms): 204 to 624 s each on 32 vCPUs (AMD EPYC, Intel Xeon).", "rev-vdW-DF2 relaxation in VASP, with the learned potential PET-MAD-S choosing the steps, 6 runs (54 to 58 atoms): 1,454 to 2,508 s each on 32 vCPUs (AMD EPYC, Intel Xeon).", "rev-vdW-DF2 relaxation in VASP, with the learned potential PET-MAD-S choosing the steps, 13 runs (16 to 31 atoms): 728 to 3,981 s each on 16 vCPUs (AMD EPYC, Intel Xeon).", "single points in VASP, in rev-vdW-DF2, optB88-vdW, BEEF-vdW, 5 runs (54 to 58 atoms): 1,892 to 4,686 s each on 32 vCPUs (AMD EPYC, Intel Xeon).", "single points in VASP, in rev-vdW-DF2, optB88-vdW, BEEF-vdW, 9 runs (16 to 31 atoms): 1,374 to 3,526 s each on 16 vCPUs (AMD EPYC, Intel Xeon).", "single points in VASP, in r²SCAN+rVV10, 6 runs (16 to 58 atoms): 3,138 to 10,242 s each on 32 vCPUs (AMD EPYC).", "single points in VASP, in rev-vdW-DF2, with spin, 2 runs (54 to 58 atoms): 998 to 1,586 s each on 32 vCPUs (AMD EPYC).", "search over packings with the learned potential PET-MAD-S and D3, 2 runs (31 atoms): 126 to 208 s each on 16 vCPUs (AMD EPYC).", "single points in VASP, in rev-vdW-DF2, with spin (31 atoms): 841 s on 16 vCPUs (AMD EPYC)."]}